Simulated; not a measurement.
{"formula": "Zn4MnS5", "space_group": "Cm", "property": "surface energy and band edges", "of": {"face": "(2 0 -1)", "terminations": ["S, with Zn at 0.31 Å, S at 1.25 Å and Mn at 1.58 Å beneath it as cut", "Zn, with S at 0.32 Å, Zn at 1.21 Å and S at 1.49 Å beneath it as cut"]}, "method": {"name": "r²SCAN on a slab", "program": "dft"}, "notes": ["The cut breaks 9.4 Zn–S (2.33 to 2.34 Å) bonds per nm², for the two new faces together.", "The slab's two sides differ, so its energy and stress are their means, and any pair of numbers is in the order of the terminations.", "The slab is bare and stoichiometric. A learned potential (PET-OMat) chose its cut.", "The remaining notes are on the crystal's structure and ground state.", "r²SCAN can choose the wrong magnetic order, or give one to a crystal that really has none."], "caution": "Some of these results are doubtful; see the notes after them.", "values": {"mean_surface_energy_J_per_m2": null, "ionisation_energy_eV": null, "electron_affinity_eV": null}, "structure": {"cell": {"a": 12.731, "b": 3.821, "c": 9.411, "beta": 119.36}, "sites": [["Zn", "2a", 0, 0, 0], ["Zn", "2a", 0.1998, 0, 0.7963], ["Zn", "2a", 0.403, 0, 0.606], ["Zn", "2a", 0.6042, 0, 0.4028], ["Mn", "2a", 0.8016, 0, 0.2006], ["S", "2a", 0.0068, 0, 0.2525], ["S", "2a", 0.1969, 0, 0.0427], ["S", "2a", 0.4002, 0, 0.8524], ["S", "2a", 0.6003, 0, 0.6488], ["S", "2a", 0.804, 0, 0.4582]], "relaxed_in": "r²SCAN", "starting_structure": "a guess, made by putting other elements into another crystal's structure, and relaxing or resizing it with learned potentials", "slab": {"atoms": 60, "thickness_A": 18.7, "surface_cell": {"a": 7.64, "b": 8.6, "gamma": 77.2}}}, "ground_state": {"method": "r²SCAN", "program": "dft", "energy_above_hull_meV_per_atom": 9, "magnetic_order": "antiferromagnetic"}, "notes_on_the_results": {"notes": ["As cut, the slab has an electric field inside, from a polar cut or from charge that passes between its sides, and it wasn't relaxed. Another termination of this face needn't have one. Such a field tilts a slab's levels, and makes its energy depend on its thickness. So its figures are unreliable, and none is given as a value.", "The remaining notes are on the crystal's structure and ground state.", "Without a U, the gap in r²SCAN of a compound with moments on an open d shell can be several times too narrow."], "on_the_method": {"known_error": "None applies, since it gives no value."}}, "run_times": {"this_property": ["The learned potential PET-OMat, first guess at the structure, which DFT may not use (20 atoms): 8 s on 4 vCPUs (Intel Xeon).", "The learned potential PET-OMat, screening and relaxations of candidate slabs, 7 runs: from 9 s (at most 96 atoms) to 5.5 min (at most 96 atoms, 12 faces) on 16 vCPUs, summing to 10 min.", "r²SCAN relaxation in a fixed cell, 6 runs (spin-polarised, cell with vacuum): from 3.4 min (120 atoms, 2 k-points, 4 steps) to 13 min (180 atoms, 4 k-points, 4 steps) on 16 vCPUs (Intel Xeon), summing to 39 min.", "r²SCAN single point, 20 runs (spin-polarised): from 15 s (20 atoms, 52 k-points) to 55 min (60 atoms, 56 k-points, cell with vacuum) on 16 vCPUs, summing to 2.6 h.", "r²SCAN single point with band energies, 4 runs (spin-polarised): from 21 s (20 atoms, 24 k-points, bands at 1 k-point) to 33 min (180 atoms, 4 k-points, bands at 14 k-points, cell with vacuum) on 16 vCPUs (Intel Xeon), summing to 82 min.", "HSE06 single point with band energies (20 atoms, 24 k-points, bands at 1 k-point, spin-polarised): 83 s on 16 vCPUs (Intel Xeon).", "HSE06 single point, 3 runs (120 atoms, spin-polarised, cell with vacuum): from 3.6 min (1 k-point) to 11 min (2 k-points) on 16 vCPUs, summing to 22 min.", "Together these used 83 vCPU-hours.", "These runs were for 5 cuts of its faces together."]}}